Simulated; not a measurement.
{"series": "Reactions of Rh(C2H4)2(acac) in the gas: oxidative addition", "what_changes": "the other molecule", "about": "These values are gathered from the members' own records, and the series may have further members that aren't given here. A pair of members is compared in the methods that have both. The methods disagree on it if two put it in opposite orders, each by more than any stated margin, and it's otherwise too close to tell if one is within that margin. Signs are counted likewise. A percentage is null where the mean size is within the margin. Agreement between methods doesn't show that they're right.", "quantities": [{"quantity": "the reaction's enthalpy at 298 K, in kJ/mol", "methods_and_checks": ["Single points in def2-TZVPD in PySCF, on ωB97X-D3(BJ) structures (or in a few cases ωB97X-V's) that the learned potential OrbMol-v2 proposed, with harmonic thermal terms. Each is one reaction of free molecules in the gas, which was listed by rule, and the pair may react faster in another way. Against measurements on small molecules, ωB97M-V missed three of our five marks. Its reaction enthalpies are off by 7 kJ/mol on average (8%) in 27 cases with no transition metal, which passed, and by 20 (24%) in 14 with one, which missed. Its 16 rates of abstraction are off threefold on average, which passed. Its 12 other rates are off twentyfold, and their changes between like cases by 106%, which missed. The worst are its only two of transition metals: Ti(NMe2)4 with NH3 is ten million times too slow, for no known reason, and Fe(CO)4 with H2, which changes spin, 20,000 times too fast. Its 20 activation energies are off by 7 kJ/mol (42%), which missed. In that order CCSD(T), which lacks that Ti case, is off by 6%, 16%, elevenfold, eightfold and 21%. Four more cases have no calculated rate. Nearly all the rates are of silanes and germanes, and none is of Mo, W, Ru, Rh or Ir, nor of an exchange between centres, a silylation, an addition to an oxo or a transfer of O."], "members": [{"member": "Rh(C2H4)2(acac) + CH3CH2I → Rh(C2H4)2(C2H5)(acac)I (acac is acetylacetonate, C5H7O2)", "note": "Its own record has doubts.", "ωB97M-V": -15.2, "PW6B95-D3(BJ)": -14.6, "PBE0-D3(BJ)": -2.6, "r²SCAN-D4": -16.1}, {"member": "Rh(C2H4)2(acac) + CH3OH → RhH(C2H4)2(CH3O)(acac) (acac is acetylacetonate, C5H7O2)", "note": "Its own record has doubts.", "ωB97M-V": 92.3, "PW6B95-D3(BJ)": 101.0, "PBE0-D3(BJ)": 100.0, "r²SCAN-D4": 64.8}, {"member": "Rh(C2H4)2(acac) + CH4 → RhH(C2H4)2(acac)(CH3) (acac is acetylacetonate, C5H7O2)", "note": "Its own record has doubts.", "ωB97M-V": 98.6, "PW6B95-D3(BJ)": 114.7, "PBE0-D3(BJ)": 106.1, "r²SCAN-D4": 96.2}, {"member": "Rh(C2H4)2(acac) + GeH4 → RhH(C2H4)2(GeH3)(acac) (acac is acetylacetonate, C5H7O2)", "note": "Its own record has doubts.", "ωB97M-V": -1.5, "PW6B95-D3(BJ)": 8.6, "PBE0-D3(BJ)": 1.9, "r²SCAN-D4": -8.7}, {"member": "Rh(C2H4)2(acac) + H2 → RhH2(C2H4)2(acac) (acac is acetylacetonate, C5H7O2)", "note": "Its own record has doubts.", "ωB97M-V": 28.3, "PW6B95-D3(BJ)": 43.7, "PBE0-D3(BJ)": 32.6, "r²SCAN-D4": 20.6}, {"member": "Rh(C2H4)2(acac) + H2O → RhH(C2H4)2(acac)(OH) (acac is acetylacetonate, C5H7O2)", "note": "Its own record has doubts.", "ωB97M-V": 90.2, "PW6B95-D3(BJ)": 104.0, "PBE0-D3(BJ)": 102.3, "r²SCAN-D4": 80.8}, {"member": "Rh(C2H4)2(acac) + H2S → RhH(C2H4)2(acac)(SH) (acac is acetylacetonate, C5H7O2)", "note": "Its own record has doubts.", "ωB97M-V": 11.6, "PW6B95-D3(BJ)": 21.0, "PBE0-D3(BJ)": 15.3, "r²SCAN-D4": 5.2}, {"member": "Rh(C2H4)2(acac) + HBr → RhH(C2H4)2(acac)Br (acac is acetylacetonate, C5H7O2)", "note": "Its own record has doubts.", "ωB97M-V": -29.2, "PW6B95-D3(BJ)": -18.6, "PBE0-D3(BJ)": -21.4, "r²SCAN-D4": -31.0}, {"member": "Rh(C2H4)2(acac) + HCl → RhH(C2H4)2(acac)Cl (acac is acetylacetonate, C5H7O2)", "note": "Its own record has doubts.", "ωB97M-V": -10.6, "PW6B95-D3(BJ)": 1.1, "PBE0-D3(BJ)": -1.2, "r²SCAN-D4": -13.9}, {"member": "Rh(C2H4)2(acac) + HF → RhH(C2H4)2(acac)F (acac is acetylacetonate, C5H7O2)", "note": "Its own record has doubts.", "ωB97M-V": 54.1, "PW6B95-D3(BJ)": 68.3, "PBE0-D3(BJ)": 70.3, "r²SCAN-D4": 45.5}, {"member": "Rh(C2H4)2(acac) + HI → RhH(C2H4)2(acac)I (acac is acetylacetonate, C5H7O2)", "note": "Its own record has doubts.", "ωB97M-V": -39.1, "PW6B95-D3(BJ)": -31.0, "PBE0-D3(BJ)": -34.6, "r²SCAN-D4": -40.7}, {"member": "Rh(C2H4)2(acac) + N2H4 → Rh(C2H4)2(acac)(NH2)2 (acac is acetylacetonate, C5H7O2)", "note": "Its own record has doubts.", "ωB97M-V": 17.0, "PW6B95-D3(BJ)": 25.7, "PBE0-D3(BJ)": 36.6, "r²SCAN-D4": -2.5}, {"member": "Rh(C2H4)2(acac) + NH3 → RhH(C2H4)2(acac)(NH2) (acac is acetylacetonate, C5H7O2)", "note": "Its own record has doubts.", "ωB97M-V": 106.7, "PW6B95-D3(BJ)": 120.6, "PBE0-D3(BJ)": 115.5, "r²SCAN-D4": 99.2}, {"member": "Rh(C2H4)2(acac) + PH3 → RhH(C2H4)2(acac)(PH2) (acac is acetylacetonate, C5H7O2)", "note": "Its own record has doubts.", "ωB97M-V": 19.6, "PW6B95-D3(BJ)": 28.1, "PBE0-D3(BJ)": 19.6, "r²SCAN-D4": 11.0}, {"member": "Rh(C2H4)2(acac) + Si2H6 → Rh(C2H4)2(SiH3)2(acac) (acac is acetylacetonate, C5H7O2)", "note": "Its own record has doubts.", "ωB97M-V": -59.7, "PW6B95-D3(BJ)": -50.7, "PBE0-D3(BJ)": -47.4, "r²SCAN-D4": -57.8}, {"member": "Rh(C2H4)2(acac) + SiH2Cl2 → Rh(SiH2Cl)(C2H4)2(acac)Cl (acac is acetylacetonate, C5H7O2)", "note": "Its own record has doubts.", "ωB97M-V": 11.3, "PW6B95-D3(BJ)": 14.2, "PBE0-D3(BJ)": 21.9, "r²SCAN-D4": 17.7}, {"member": "Rh(C2H4)2(acac) + SiH2Cl2 → RhH(SiHCl2)(C2H4)2(acac) (acac is acetylacetonate, C5H7O2)", "note": "Its own record has doubts.", "ωB97M-V": -33.2, "PW6B95-D3(BJ)": -22.8, "PBE0-D3(BJ)": -29.5, "r²SCAN-D4": -38.3}, {"member": "Rh(C2H4)2(acac) + SiH4 → RhH(C2H4)2(SiH3)(acac) (acac is acetylacetonate, C5H7O2)", "note": "Its own record has doubts.", "ωB97M-V": -5.1, "PW6B95-D3(BJ)": 4.2, "PBE0-D3(BJ)": -3.8, "r²SCAN-D4": -14.9}], "agreement": {"margin": 4.0, "all methods": {"on_each_member's_sign": {"agree": 13, "disagree": 2, "too_close_to_tell": 3}, "on_each_pair's_order": {"agree": 135, "disagree": 5, "too_close_to_tell": 13}}, "PW6B95-D3(BJ) against ωB97M-V": {"on_each_member's_sign": {"agree": 15, "disagree": 1, "too_close_to_tell": 2}, "on_each_pair's_order": {"agree": 146, "disagree": 0, "too_close_to_tell": 7}, "mean_difference": 10.1, "mean_absolute_difference_as_percent_of_the_mean_size": 25.1, "mean_absolute_difference_in_changes_between_members_as_percent_of_their_mean_size": 7.5}, "PBE0-D3(BJ) against ωB97M-V": {"on_each_member's_sign": {"agree": 14, "disagree": 0, "too_close_to_tell": 4}, "on_each_pair's_order": {"agree": 141, "disagree": 0, "too_close_to_tell": 12}, "mean_difference": 8.08, "mean_absolute_difference_as_percent_of_the_mean_size": 20.1, "mean_absolute_difference_in_changes_between_members_as_percent_of_their_mean_size": 10.3}, "r²SCAN-D4 against ωB97M-V": {"on_each_member's_sign": {"agree": 16, "disagree": 0, "too_close_to_tell": 2}, "on_each_pair's_order": {"agree": 139, "disagree": 3, "too_close_to_tell": 11}, "mean_difference": -6.61, "mean_absolute_difference_as_percent_of_the_mean_size": 18.7, "mean_absolute_difference_in_changes_between_members_as_percent_of_their_mean_size": 13.8}}}, {"quantity": "the enthalpy of the fastest path's highest saddle over the free reactants at 298 K, in kJ/mol", "methods_and_checks": ["Single points in def2-TZVPD in PySCF, on ωB97X-D3(BJ) structures (or in a few cases ωB97X-V's) that the learned potential OrbMol-v2 proposed, with harmonic thermal terms. Each is one reaction of free molecules in the gas, which was listed by rule, and the pair may react faster in another way. Against measurements on small molecules, ωB97M-V missed three of our five marks. Its reaction enthalpies are off by 7 kJ/mol on average (8%) in 27 cases with no transition metal, which passed, and by 20 (24%) in 14 with one, which missed. Its 16 rates of abstraction are off threefold on average, which passed. Its 12 other rates are off twentyfold, and their changes between like cases by 106%, which missed. The worst are its only two of transition metals: Ti(NMe2)4 with NH3 is ten million times too slow, for no known reason, and Fe(CO)4 with H2, which changes spin, 20,000 times too fast. Its 20 activation energies are off by 7 kJ/mol (42%), which missed. In that order CCSD(T), which lacks that Ti case, is off by 6%, 16%, elevenfold, eightfold and 21%. Four more cases have no calculated rate. Nearly all the rates are of silanes and germanes, and none is of Mo, W, Ru, Rh or Ir, nor of an exchange between centres, a silylation, an addition to an oxo or a transfer of O."], "members": [{"member": "Rh(C2H4)2(acac) + CH3CH2I → Rh(C2H4)2(C2H5)(acac)I (acac is acetylacetonate, C5H7O2)", "note": "Its own record has doubts.", "ωB97M-V": 144.1, "PW6B95-D3(BJ)": 129.6, "PBE0-D3(BJ)": 135.7, "r²SCAN-D4": 112.5}, {"member": "Rh(C2H4)2(acac) + CH3OH → RhH(C2H4)2(CH3O)(acac) (acac is acetylacetonate, C5H7O2)", "note": "Its own record has doubts.", "ωB97M-V": 160.1, "PW6B95-D3(BJ)": 165.2, "PBE0-D3(BJ)": 158.4, "r²SCAN-D4": 122.9}, {"member": "Rh(C2H4)2(acac) + CH4 → RhH(C2H4)2(acac)(CH3) (acac is acetylacetonate, C5H7O2)", "note": "Its own record has doubts.", "ωB97M-V": 138.7, "PW6B95-D3(BJ)": 151.7, "PBE0-D3(BJ)": 137.0, "r²SCAN-D4": 122.6}, {"member": "Rh(C2H4)2(acac) + GeH4 → RhH(C2H4)2(GeH3)(acac) (acac is acetylacetonate, C5H7O2)", "note": "Its own record has doubts.", "ωB97M-V": 33.5, "PW6B95-D3(BJ)": 39.0, "PBE0-D3(BJ)": 30.9, "r²SCAN-D4": 24.5}, {"member": "Rh(C2H4)2(acac) + H2 → RhH2(C2H4)2(acac) (acac is acetylacetonate, C5H7O2)", "note": "Its own record has doubts.", "ωB97M-V": 71.0, "PW6B95-D3(BJ)": 84.9, "PBE0-D3(BJ)": 71.6, "r²SCAN-D4": 62.9}, {"member": "Rh(C2H4)2(acac) + H2O → RhH(C2H4)2(acac)(OH) (acac is acetylacetonate, C5H7O2)", "note": "Its own record has doubts.", "ωB97M-V": 157.5, "PW6B95-D3(BJ)": 164.8, "PBE0-D3(BJ)": 155.3, "r²SCAN-D4": 137.6}, {"member": "Rh(C2H4)2(acac) + H2S → RhH(C2H4)2(acac)(SH) (acac is acetylacetonate, C5H7O2)", "note": "Its own record has doubts.", "ωB97M-V": 65.1, "PW6B95-D3(BJ)": 68.3, "PBE0-D3(BJ)": 54.6, "r²SCAN-D4": 38.3}, {"member": "Rh(C2H4)2(acac) + HBr → RhH(C2H4)2(acac)Br (acac is acetylacetonate, C5H7O2)", "note": "Its own record has doubts.", "ωB97M-V": 35.1, "PW6B95-D3(BJ)": 33.5, "PBE0-D3(BJ)": 23.5, "r²SCAN-D4": 4.9}, {"member": "Rh(C2H4)2(acac) + HCl → RhH(C2H4)2(acac)Cl (acac is acetylacetonate, C5H7O2)", "note": "Its own record has doubts.", "ωB97M-V": 62.9, "PW6B95-D3(BJ)": 64.0, "PBE0-D3(BJ)": 53.8, "r²SCAN-D4": 30.6}, {"member": "Rh(C2H4)2(acac) + HF → RhH(C2H4)2(acac)F (acac is acetylacetonate, C5H7O2)", "note": "Its own record has doubts.", "ωB97M-V": 154.7, "PW6B95-D3(BJ)": 159.1, "PBE0-D3(BJ)": 153.0, "r²SCAN-D4": 116.1}, {"member": "Rh(C2H4)2(acac) + HI → RhH(C2H4)2(acac)I (acac is acetylacetonate, C5H7O2)", "note": "Its own record has doubts.", "ωB97M-V": 12.3, "PW6B95-D3(BJ)": 7.7, "PBE0-D3(BJ)": -2.4, "r²SCAN-D4": -16.2}, {"member": "Rh(C2H4)2(acac) + N2H4 → Rh(C2H4)2(acac)(NH2)2 (acac is acetylacetonate, C5H7O2)", "note": "Its own record has doubts.", "ωB97M-V": 208.5, "PW6B95-D3(BJ)": 195.4, "PBE0-D3(BJ)": 194.8, "r²SCAN-D4": 149.3}, {"member": "Rh(C2H4)2(acac) + NH3 → RhH(C2H4)2(acac)(NH2) (acac is acetylacetonate, C5H7O2)", "note": "Its own record has doubts.", "ωB97M-V": 159.5, "PW6B95-D3(BJ)": 170.4, "PBE0-D3(BJ)": 157.3, "r²SCAN-D4": 139.7}, {"member": "Rh(C2H4)2(acac) + PH3 → RhH(C2H4)2(acac)(PH2) (acac is acetylacetonate, C5H7O2)", "note": "Its own record has doubts.", "ωB97M-V": 55.6, "PW6B95-D3(BJ)": 59.3, "PBE0-D3(BJ)": 46.6, "r²SCAN-D4": 33.7}, {"member": "Rh(C2H4)2(acac) + Si2H6 → Rh(C2H4)2(SiH3)2(acac) (acac is acetylacetonate, C5H7O2)", "note": "Its own record has doubts.", "ωB97M-V": 50.1, "PW6B95-D3(BJ)": 43.2, "PBE0-D3(BJ)": 49.5, "r²SCAN-D4": 48.3}, {"member": "Rh(C2H4)2(acac) + SiH2Cl2 → Rh(SiH2Cl)(C2H4)2(acac)Cl (acac is acetylacetonate, C5H7O2)", "note": "Its own record has doubts.", "ωB97M-V": 66.7, "PW6B95-D3(BJ)": 62.7, "PBE0-D3(BJ)": 62.1, "r²SCAN-D4": 52.2}, {"member": "Rh(C2H4)2(acac) + SiH2Cl2 → RhH(SiHCl2)(C2H4)2(acac) (acac is acetylacetonate, C5H7O2)", "note": "Its own record has doubts.", "ωB97M-V": 8.7, "PW6B95-D3(BJ)": 8.7, "PBE0-D3(BJ)": 4.1, "r²SCAN-D4": 2.4}, {"member": "Rh(C2H4)2(acac) + SiH4 → RhH(C2H4)2(SiH3)(acac) (acac is acetylacetonate, C5H7O2)", "note": "Its own record has doubts.", "ωB97M-V": 24.2, "PW6B95-D3(BJ)": 27.6, "PBE0-D3(BJ)": 18.7, "r²SCAN-D4": 13.9}], "agreement": {"margin": 4.0, "all methods": {"on_each_member's_sign": {"agree": 16, "disagree": 1, "too_close_to_tell": 1}, "on_each_pair's_order": {"agree": 132, "disagree": 7, "too_close_to_tell": 14}}, "PW6B95-D3(BJ) against ωB97M-V": {"on_each_member's_sign": {"agree": 18, "disagree": 0}, "on_each_pair's_order": {"agree": 142, "disagree": 1, "too_close_to_tell": 10}, "mean_difference": 1.49, "mean_absolute_difference_as_percent_of_the_mean_size": 7.2, "mean_absolute_difference_in_changes_between_members_as_percent_of_their_mean_size": 12.8}, "PBE0-D3(BJ) against ωB97M-V": {"on_each_member's_sign": {"agree": 17, "disagree": 0, "too_close_to_tell": 1}, "on_each_pair's_order": {"agree": 142, "disagree": 0, "too_close_to_tell": 11}, "mean_difference": -5.77, "mean_absolute_difference_as_percent_of_the_mean_size": 6.5, "mean_absolute_difference_in_changes_between_members_as_percent_of_their_mean_size": 7.7}, "r²SCAN-D4 against ωB97M-V": {"on_each_member's_sign": {"agree": 16, "disagree": 1, "too_close_to_tell": 1}, "on_each_pair's_order": {"agree": 133, "disagree": 6, "too_close_to_tell": 14}, "mean_difference": -22.9, "mean_absolute_difference_as_percent_of_the_mean_size": 25.6, "mean_absolute_difference_in_changes_between_members_as_percent_of_their_mean_size": 22.7}}}]}